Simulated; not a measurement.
{"property": "local vibrational modes of a defect", "host": "hafnon, HfSiO₄", "formula": "HfSiO4", "defect": "F on a site of O paired with Si on a site of Hf", "symbol": "F_O–Si_Hf", "charge": "-1", "space_group_of_the_host": "I4_1/amd", "series": ["Local modes of F on a site of O paired with another defect, in hafnon, HfSiO₄", "Local modes of F_O–Si_Hf in hafnon, HfSiO₄, by charge", "Local modes of F_O–Si_Hf(-1) across hosts"], "method": "Every value is calculated by DFT, and not measured, in the plane-wave PAW program VASP 6.6.1, and is in the meta-GGA r²SCAN unless it's under another method's name. The cell has 96 sites, on the lattice of r²SCAN in our DFT code, with one mean-value k-point, a cutoff of 500 eV and the PAW files F_GW_new, Hf_sv_GW, O_GW_new and Si. Its charge has a uniform background, and its forces no correction for that. Each run began with a rough one in PBEsol, from neutral atoms, whose mismatch in charge can set off a BRMIX warning there. The form and spin that it starts from were the lowest at this charge in HSE06, in a search of many sites, shapes and spins in our DFT code, on an earlier build, in which this charge is stable for some Fermi levels. That leaves out states whose carrier spreads into the host's bands. Such a search misses a lower form in about 4% of cases. r²SCAN relaxed that start, and moved the light atom (F#1) by ±0.02 Å along three axes. The other force constants began as the perfect supercell's in r²SCAN, with guessed springs for new bonds. Those that a local mode needs were then calculated, by further moves along it, until at least 95% of it lay along calculated moves. That analysis is by our own code. To compare methods, the screened hybrid HSE06 and the GGAs PBEsol and RPBE were each set to relax the defect in that cell, and to move it there along the highest of those modes, up to three (only the highest of a degenerate set), allowing for a small change in their shape. All keep that one lattice. Each method's own would change its values. There is no dispersion term, spin–orbit coupling, temperature or zero-point expansion of the lattice.", "lab_check": "For modes of heavier atoms, r²SCAN passed a check against 45 measured lines in semiconductors, with none in an oxide. It found no mode for one. Its harmonic values of the rest were 2.0% off on average and 9% at worst, and its changes between defects in one host were 8% off, with the right sign in 269 of the 270 that were over 3%. HSE06 was about 2% off, and PBEsol and RPBE 3 to 4% too low. Over both H and heavier atoms, 45 isotope shifts were 4.6% off. Most of the measured lines were read in abstracts, reviews and tables, and no mode in a gap of the host's bands was among them.", "known_error": "In 95 defects in oxides, nitrides and other crystals with wide gaps, a cell of about twice this size changed local modes by 0.5% on average and 2.6% at most, but for one that relaxed otherwise. A 2×2×2 k-mesh changed those of about 120 defects by 0.2% on average and 3% at most. Harder PAW files at 950 eV changed 115 defects' modes by 0.5% on average and 7% at most. Moving every atom changed three defects' by at most 0.2%. A mode near a band's edge can count as local in one cell and not in another, and one can be missed if it's weakly localised, above all in a gap, or if it lies mostly on a displaced neighbour. Under 1,000 cm⁻¹ HSE06's values, which come from its forces, are now and then rough. ", "definitions": "A local mode here lies outside the perfect crystal's phonon bands (over 1% above their top, or in a gap and 2.5% clear of them), and has at least 30% of its kinetic energy on the light atoms and their neighbours. The defect's other atoms may have modes of their own, which are given apart, and only where they were calculated and lie over 2% above the bands. The point group is that of the atoms within about 3 Å of the defect, to 0.05 Å. Modes that it makes degenerate are given as one, at their mean, since the cell's shape and its k-points can split them, and can lower the point group too. Wavenumbers are harmonic unless they're called anharmonic, and are for each element's commonest isotope. Whether a mode shows in infrared absorption or Raman scattering isn't calculated. A light atom's force constants and own wavenumbers are with every other atom held, along its three principal axes, and aren't lines of a spectrum. Its quartiles are those of the wavenumbers among which its kinetic energy along that axis is shared once all atoms move. Inside the host's bands these are rough, since they rest mostly on the perfect crystal's force constants, and are no sharp lines. A small v is a vacancy.", "structure_in_r²SCAN": {"shape": "One Si lies 0.47 Å from an 8-fold site of Hf, with 3 O at 1.82 to 1.95 Å. One F lies on a 3-fold site of O, with 1 Si at 1.61 Å and 1 Hf at 2.36 Å. Those two atoms are 2.68 Å apart.", "point_group": "C1", "atoms_Å": {"F#1": "0.000 0.000 0.000", "Si#2": "1.231 0.015 1.044", "Hf#3": "1.103 0.018 -2.082", "Si#4": "-2.577 0.270 -0.667"}, "largest_force_left_eV/Å": 0.01}, "electrons_in_r²SCAN": {"net_spin_μB": 0, "least_gap_within_one_spin_at_the_k_point_eV": 2.3, "energies_of_other_net_spins_above_it_unrelaxed_eV": {"2 μB": 2.73}}, "top_of_the_host's_phonon_bands_in_r²SCAN": "1117 cm⁻¹, from the force constants of a perfect cell of 180 sites. Those lack the long-range field of the longest longitudinal optical waves, which may lie higher, or in a gap. Without that field a gap among the optical bands can also close, and a mode in it then isn't listed.", "local_modes": [{"r²SCAN_wavenumber_cm⁻¹": 831, "degeneracy": 1, "lies": "in the gap between the host's phonon bands, from 681 to 877 cm⁻¹", "motion": "It mainly stretches Si#2–F#1.", "shares_of_its_kinetic_energy": {"F#1": 0.54, "Si#2": 0.35}, "moves_for_a_longest_of_1": {"F#1": "-0.83 -0.01 -0.56", "Si#2": "0.57 0.00 0.34"}, "changes_of_bonds_with_those_moves": {"F#1–Si#2": 1.65}, "direction_of_F#1's_move": "56° from the c axis", "isotopes_in_r²SCAN": [{"change": "³⁰Si in place of ²⁸Si at Si#2", "wavenumber_cm⁻¹": 821, "shift_cm⁻¹": -9.9}], "by_method_cm⁻¹": {"r²SCAN": 831, "HSE06": 837, "PBEsol": 796, "RPBE": 808}, "methods'_range_as_%_of_their_mean": 5.0}], "light_atoms_in_r²SCAN": [{"atom": "F#1", "neighbours_Å": {"Si#2": 1.614, "Hf#3": 2.356}, "angle_between_them_°": 102, "principal_axes": [{"axis": "-0.85 0.00 -0.53", "force_constant_eV/Å²": 32.7, "own_wavenumber_cm⁻¹": 684, "quartiles_cm⁻¹": [330, 830, 830]}, {"axis": "-0.53 0.00 0.85", "force_constant_eV/Å²": 6.76, "own_wavenumber_cm⁻¹": 311, "quartiles_cm⁻¹": [210, 240, 330]}, {"axis": "0.00 -1.00 0.00", "force_constant_eV/Å²": 3.06, "own_wavenumber_cm⁻¹": 209, "quartiles_cm⁻¹": [130, 150, 200]}]}], "bonds_by_method_Å": {"F#1–Si#2": {"r²SCAN": 1.614, "HSE06": 1.61, "PBEsol": 1.628, "RPBE": 1.626}}, "host_crystal": {"primitive_cell_Å": ["3.2906 3.2906 2.9854", "-3.2906 -3.2906 2.9854", "3.2906 -3.2906 -2.9854"], "supercell_matrices": {"96 sites": [[-2, 0, 0], [0, 0, -2], [-2, -2, -2]]}}, "run_times": ["r²SCAN relaxation, force constants and local modes, in VASP, in the small cell (96 atoms): 1,626 s on 16 vCPUs (AMD EPYC).", "HSE06 relaxation and displacements, in VASP, in the small cell (96 atoms): 4,298 s on 32 vCPUs (AMD EPYC).", "PBEsol relaxation and displacements, in VASP, in the small cell (96 atoms): 702 s on 16 vCPUs (AMD EPYC).", "RPBE relaxation and displacements, in VASP, in the small cell (96 atoms): 784 s on 16 vCPUs (AMD EPYC).", "r²SCAN single point at another spin, in VASP, in the small cell (96 atoms): 272 s on 16 vCPUs (AMD EPYC)."]}